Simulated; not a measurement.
{"formula": "V6Mo3Mn", "space_group": "P2_1/m", "property": "magnetic ground state among collinear orders", "method": {"name": "r²SCAN", "program": "dft", "known_error": "On metals of V to Ni other than oxides and halides in our tests, it told rightly whether a magnet has a net moment or is an antiferromagnet in 82 of 96, made strong magnets' net moments 14% too large on average, and gave moments to 13 of 22 that have no magnetic order. Its competing phases and elements may have used any of our builds. Put on one zero, their energies agreed within 0.13 meV per atom in nine of ten, but about one magnetic run in fifty ended in another state."}, "notes": ["The moments are spins alone, and a site's is that within a sphere whose radius is about 0.4 of its atom's shortest bond.", "A label such as V2 counts that element's sites, in the structure's order.", "Plain r²SCAN's moments in the antiferromagnetic metals that we tested were about right where the measured ones are large, but 1 to 2 μB too high where those are about 2 μB or less. Plain r²SCAN also gives moments, small or large, to many metals that have no magnetic order."], "caution": "Some of these results are doubtful; see the notes after them.", "structure": {"cell": {"a": 7.416, "b": 4.257, "c": 9.11, "beta": 106.01}, "sites": [["V", "2e", 0.0499, 0.25, 0.3978], ["V", "2e", 0.2545, 0.25, 0.9992], ["V", "2e", 0.352, 0.25, 0.2923], ["V", "2e", 0.4508, 0.25, 0.6005], ["V", "2e", 0.6462, 0.25, 0.1975], ["V", "2e", 0.8493, 0.25, 0.8036], ["Mo", "2e", 0.1543, 0.25, 0.7007], ["Mo", "2e", 0.7449, 0.25, 0.5037], ["Mo", "2e", 0.9497, 0.25, 0.1002], ["Mn", "2e", 0.5493, 0.25, 0.9037]], "relaxed_in": "r²SCAN", "starting_structure": "a guess, made by putting other elements into a known structure and scaling its cell"}, "values": {"magnetic_order": "antiferromagnetic", "kind_of_order_is_decided_in_this_method": true, "net_moment_μB_per_formula_unit": 0.0, "site_moments_μB": {"V2": [1.0, -1.0], "V3": [0.74, -0.74], "V4": [0.42, -0.42], "V5": [1.0, -1.0], "V6": [0.39, -0.39], "Mo1": [0.2, -0.2], "Mo2": [0.12, -0.12], "Mo3": [0.1, -0.1], "Mn": [2.43, -2.43]}, "list_of_orders": [{"order": "the ground state's order (spins opposed in all of the Mn–V2 pairs at 2.55 Å and all of the V3–V5 pairs at 2.56 Å)", "energy_meV_per_magnetic_atom": -10.4}, {"order": "spins opposed in all of the Mn–V2 pairs at 2.55 Å (0.9 μB on only 2/3 of the V)", "energy_meV_per_magnetic_atom": 0}, {"order": "spins opposed in none of the Mn–V2 pairs at 2.55 Å and all of the V3–V5 pairs at 2.56 Å (0.3 to 0.7 μB on V and 1.3 μB on Mn)", "energy_meV_per_magnetic_atom": 37}]}, "ground_state": {"method": "r²SCAN", "program": "dft", "energy_above_hull_meV_per_atom": 35}, "notes_on_the_results": {"notes": ["By their coarse meshes of k-points, the list's energies can be several meV off.", "Spins are opposed in all of the V3–V5 pairs at 2.56 Å and in all of the Mn–V2 pairs at 2.57 Å.", "This is the lowest state found from 27 collinear starts. The list's distances and energies, per magnetic atom, are from rougher runs with fewer k-points, on the structure relaxed from parallel spins. With the two compared states relaxed and with the full k-points, this state lies 13.7 meV per magnetic atom below the state that parallel spins led to. Some spins of a parallel start turned over by themselves, so there is no relaxed parallel state to compare with. The list leaves out the state without moments, which lies at +43. The atoms that count as magnetic here are half of the V and all of the Mn."]}}